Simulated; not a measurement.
{"reaction": "InF3 + SnCl4 → InClF2 + SnCl3F", "what": "Exchange of ligands in the gas: F on In changes places with Cl on the Sn of SnCl4.", "about": "One reaction of two uncharged molecules in the gas. The first is a precursor for atomic layer or chemical vapour deposition, a fragment of one or the product of its earlier exchanges, and the other a co-reactant, etchant, by-product or radical that it may meet. Such reactions run where doses overlap, and are only analogues of those on a surface. The reaction was listed by rule, so the same pair may react faster in another way, and its molecules may never have been made. Each is taken as a monomer, though some, such as BH3 and many of Al's, dimerise. Formulas show which atoms are joined, and no multiple bonds.", "method": {"program": "PySCF 2.15.1, in Gaussian basis sets with density fitting. Elements beyond Kr have scalar-relativistic core potentials, and lighter ones no relativity.", "search": "The learned potential OrbMol-v2 searched each molecule's shapes, conformers and spins. It sought the path from random guesses with the bonds half made, and by drawing the free molecules together, and followed each saddle down on both sides. Isomers of one complex are taken to interconvert freely.", "structures": "The lowest few forms of each molecule and the lowest path's saddles were relaxed in ωB97X-D3(BJ), in def2-TZVP with def2-SVP on C and H. So were that path's intermediates, and the reactants' complex and the deepest one where the potential binds them by over 34 kJ/mol, in one whole spin. That functional also gave the harmonic vibrations (by finite differences), the dipoles, the Mayer bond orders and the Hirshfeld charges, whose free atoms are spherical, spin-restricted Hartree–Fock ones.", "energies": "Single points on those structures in def2-TZVPD, with no counterpoise correction. ωB97M-V is the main method, and each molecule has the spin that is lowest in it. Open shells are unrestricted, and so is a singlet saddle, pair's complex or molecule with a partly filled d shell, where ωB97X-D3(BJ) finds that lower. Those states were tested for stability only in that functional, from which the others start. The d⁰ molecules of Cr, Ru and Os were tested too, unless a doubt says otherwise, but are taken as open shells only where all four functionals prefer that by 8 kJ/mol or more, since exact exchange favours it. Other singlet molecules are restricted and untested. r²SCAN has no exact exchange, and usually puts barriers too low. Spin–orbit coupling is left out, but for the levels of free O, OH and halogen atoms, which are from separate first-order PBE0 runs in our DFT code.", "CCSD(T)": "On restricted Hartree–Fock orbitals with a frozen core, in def2-TZVPP, plus MP2's change on going to def2-QZVPP. It isn't extrapolated to a complete basis. Transition metals' outer s and p shells, and the d shells of Ga to Br and In to I, are correlated in these valence bases with no counterpoise correction, which overbinds their saddles and complexes (by up to 26 kJ/mol, or 39%, in a few tests in MP2).", "thermal_terms": "Ideal gases at 1 bar, of rigid rotors with unscaled harmonic vibrations, each in one conformer. The entropy of modes under about 100 cm⁻¹ is damped by Grimme's formula. All the methods share these terms.", "rates": "Transition-state theory from the free reactants over each saddle, with Eckart's tunnelling. That is in series with their meeting, as hard spheres 5 Å across, and with the products' parting, by detailed balance with such a meeting (or for a single product, with its falling apart at kT/h). They're forward rates, in the limit of high pressure, with any complex in a steady state. An error of 10 kJ/mol changes one eightfold at 300 °C. The shared entropies' error can be tenfold too, and isn't in the spread."}, "known_errors": ["Against measurements on small molecules, ωB97M-V missed three of our five marks. Its reaction enthalpies are off by 7 kJ/mol on average (8%) in 27 cases with no transition metal, which passed, and by 20 (24%) in 14 with one, which missed. Its 16 rates of abstraction are off threefold on average, which passed. Its 12 other rates are off twentyfold, and their changes between like cases by 106%, which missed. The worst are its only two of transition metals: Ti(NMe2)4 with NH3 is ten million times too slow, for no known reason, and Fe(CO)4 with H2, which changes spin, 20,000 times too fast. Its 20 activation energies are off by 7 kJ/mol (42%), which missed. In that order CCSD(T), which lacks that Ti case, is off by 6%, 16%, elevenfold, eightfold and 21%. Four more cases have no calculated rate. Nearly all the rates are of silanes and germanes, and none is of Mo, W, Ru, Rh or Ir, nor of an exchange between centres, a silylation, an addition to an oxo or a transfer of O.", "In 47 random cases with a rate, most of them small, a separate search from other random starts gave one over ten times higher in 1 (2%), by 300,000 times, and over ten times lower in 2.", "DFT refines only the potential's lowest saddle for a stage, unless that fails. "], "molecules": {"InF3": {"spin": "singlet", "reacting_bonds": ["In–F 1.92 Å, order 0.91"], "charges_e": ["In +0.99"], "dipole_D": 0.01, "symmetry_number": 6}, "SnCl4": {"spin": "singlet", "reacting_bonds": ["Sn–Cl 2.28 Å, order 1.04"], "charges_e": ["Sn +0.56"], "dipole_D": 0.02, "symmetry_number": 12}, "InClF2": {"spin": "singlet", "reacting_bonds": ["In–Cl 2.27 Å, order 1.09"], "charges_e": ["In +0.87"], "dipole_D": 1.14, "symmetry_number": 2}, "SnCl3F": {"spin": "singlet", "reacting_bonds": ["Sn–F 1.89 Å, order 0.87"], "charges_e": ["Sn +0.65"], "dipole_D": 1.12, "symmetry_number": 3}}, "reaction_enthalpy_at_298_K_kJ_mol": {"ωB97M-V": -30.2, "PW6B95-D3(BJ)": -30.2, "PBE0-D3(BJ)": -28.9, "r²SCAN-D4": -31.5, "CCSD(T)": -30.4, "range": "2.6 kJ/mol, 9% of their mean size", "signs": "agree"}, "of_which_zero_point_kJ_mol": 0.5, "reaction_entropy_at_298_K_J_mol_K": 20.4, "ωB97M-V_reaction_free_energy_at_1_bar_kJ_mol": {"100 °C": -37.9, "200 °C": -40.0, "300 °C": -42.1, "400 °C": -44.3}, "paths": [{"whole_spin": "singlet", "tries": 64, "path": "The lowest found. A lower one may exist.", "stages": [{"no_barrier": "On the potential the free reactants can fall together into an intermediate with both the old and the new bonds with no barrier. ωB97X-D3(BJ) single points at 22 places on that approach, from +1 to -113 kJ/mol over those molecules in their lowest spins, show none over 4 kJ/mol, though one between two of them wouldn't show, and that functional and basis tend to bind more than ωB97M-V does."}, {"no_saddle_in_DFT": "The potential has one between an intermediate with both the old and the new bonds and the products' complex. DFT converged one from it, but its descents didn't reach those minima.", "electronic_energy_of_the_potentials_saddle_over_the_free_reactants_kJ_mol": {"ωB97M-V": -93.9, "PW6B95-D3(BJ)": -91.7, "PBE0-D3(BJ)": -89.0, "r²SCAN-D4": -100.7, "range": "11.7 kJ/mol, 12% of their mean size", "signs": "agree"}}], "lowest_complexes_found": [{"what": "the products' complex", "enthalpy_over_the_free_reactants_at_298_K_kJ_mol": {"ωB97M-V": -146.3, "PW6B95-D3(BJ)": -140.2, "PBE0-D3(BJ)": -135.2, "r²SCAN-D4": -150.5, "range": "15.3 kJ/mol, 11% of their mean size", "signs": "agree"}, "entropy_at_298_K_J_mol_K": -148.1, "parting": ["In–F 2.12 Å, order 0.35", "Sn–Cl 4.85 Å, order 0.00"], "forming": ["In–Cl 2.26 Å, order 1.11", "Sn–F 2.05 Å, order 0.47"], "other_bonds_between_the_two": ["F–Sn 2.15 Å, order 0.41"], "charge_on_the_first_reactants_atoms_e": -0.01}, {"what": "an intermediate with both the old and the new bonds", "enthalpy_over_the_free_reactants_at_298_K_kJ_mol": {"ωB97M-V": -91.4, "PW6B95-D3(BJ)": -88.1, "PBE0-D3(BJ)": -86.3, "r²SCAN-D4": -97.2, "range": "10.9 kJ/mol, 12% of their mean size", "signs": "agree"}, "entropy_at_298_K_J_mol_K": -152.4, "parting": ["In–F 2.06 Å, order 0.43", "Sn–Cl 2.48 Å, order 0.64"], "forming": ["In–Cl 2.46 Å, order 0.52", "Sn–F 2.14 Å, order 0.39"], "charge_on_the_first_reactants_atoms_e": -0.09}]}], "rates": {"no_saddle": "The methods enter only by the reaction's free energy, so their agreement says nothing of the rate's error.", "°C": [100, 200, 300, 400], "log10_rate_constant_cm3_per_molecule_and_s": {"hard spheres": [-9.7, -9.6, -9.6, -9.5]}, "ωB97M-V_log10_chance_per_collision": [0.0, 0.0, 0.0, 0.0], "ωB97M-V_limited_at_300_°C_by": "the reactants' meeting, so this is only a ceiling, and the need to line up can make the real rate far lower"}, "doubts": ["Some of these results are doubtful; see the notes after them."], "notes_on_the_results": {"doubts": ["A stage of the singlet path has no saddle in DFT, and its rate takes that stage to be no bottleneck."]}, "run_times": ["search over shapes, conformers and spins, with the learned potential OrbMol-v2, 4 runs (4 to 5 atoms): 11 to 21 s each on 4 vCPUs (AMD EPYC, Intel Xeon).", "ωB97X-D3(BJ) relaxations and vibrations, and single points in four functionals, in PySCF, 2 runs (4 atoms): 51 to 86 s each on 4 vCPUs (AMD EPYC).", "ωB97X-D3(BJ) relaxations and vibrations, and single points in four functionals, in PySCF, 2 runs (5 atoms): 92 to 148 s each on 8 vCPUs (AMD EPYC, Intel Xeon).", "search for a reaction's path, with the learned potential OrbMol-v2 (9 atoms): 159 s on 16 vCPUs (AMD EPYC).", "ωB97X-D3(BJ) single points along a path, in PySCF (9 atoms): 525 s on 16 vCPUs (AMD EPYC).", "ωB97X-D3(BJ) saddle search and vibrations, and single points in four functionals, in PySCF (9 atoms): 4,131 s on 16 vCPUs (AMD EPYC).", "ωB97X-D3(BJ) relaxation of a complex, its vibrations, and single points in four functionals, in PySCF, 2 runs (9 atoms): 966 to 1,407 s each on 16 vCPUs (AMD EPYC, Intel Xeon).", "CCSD(T) in a triple-zeta basis, and MP2 in that and a quadruple-zeta one, in PySCF (4 atoms): 72 s on 4 vCPUs (AMD EPYC).", "CCSD(T) in a triple-zeta basis, and MP2 in that and a quadruple-zeta one, in PySCF, 3 runs (4 to 5 atoms): 62 to 310 s each on 8 vCPUs (AMD EPYC)."]}